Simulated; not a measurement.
{"formula": "Zr3SnO4F6", "space_group": "Fm-3m", "property": "Bader charges", "method": {"name": "r²SCAN, with Bader's analysis of the density", "program": "our DFT code", "known_error": "In our tests on over 100 crystals, our DFT code's and VASP's mean charges of an element differed by 0.01 e in the median, and by about 0.3 e at most, in perchlorates, where our DFT code's match a calculation with all the electrons."}, "notes": ["A Bader charge is not an oxidation state: in a salt it's usually smaller, and in an alloy it also counts how the atoms share the space.", "Our own script averages the atoms' charges, and gives any maximum of the density on a bond between two like atoms of a non-metal or metalloid to those atoms.", "The values leave out spin–orbit coupling.", "The remaining notes are on the crystal's structure and ground state.", "The gap in r²SCAN is typically 20 to 30% too narrow, by our tests."], "structure": {"cell": {"a": 10.917}, "sites": [["Zr", "24e", 0.2764, 0, 0], ["Sn", "8c", 0.25, 0.25, 0.25], ["O", "32f", 0.3831, 0.3831, 0.3831], ["F", "48h", 0, 0.1639, 0.1639]], "relaxed_in": "r²SCAN", "starting_structure": "a guess, made by putting other elements into another crystal's structure, and relaxing or resizing it with learned potentials"}, "values": {"mean_charges_e": {"Zr": 2.78, "Sn": 1.62, "O": -1.31, "F": -0.78}, "mean_basin_volumes_Å3": {"Zr": 9.4, "Sn": 18.5, "O": 11.5, "F": 11.6}}, "ground_state": {"method": "r²SCAN", "program": "our DFT code", "energy_above_hull_meV_per_atom": 0, "magnetic_order": "none"}, "run_times": {"this_property": ["Our DFT code, r²SCAN single point with Bader charges (28 atoms, 5×5×5 k-mesh): 20 s on 4 vCPUs (AMD EPYC)."]}}